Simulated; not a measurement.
{"property": "how strain changes a point defect's energies", "host": "rutile SnO2", "formula": "SnO2", "defect": "Mg on a site of Sn", "symbol": "Mg_Sn", "method": "Plane-wave PAW DFT, in a supercell of 120 sites with one k-point away from Γ, Gaussian smearing of 0.01 eV and no symmetry, at 0 K and without vibrations, dispersion or spin–orbit coupling. Each charge starts from its own lowest site, structure and spin, which a search of many sites, rebonded shapes and random moves had found in r²SCAN and HSE06, without strain and with an older build. HSE06 relaxed the atoms to 0.005 eV/Å without strain, and to 0.01 at each strain of the series. DD-r²SCAN, r²SCAN and HSEsol each moved the atoms again, without strain. Each method has its own lattice and elastic constants, and its cutoff's middle is 510 eV in HSE06, 570 eV in DD-r²SCAN, 570 eV in r²SCAN and 570 eV in HSEsol. DD-r²SCAN is a dielectric-dependent global hybrid on r²SCAN, whose 24.3% of exact exchange is the inverse of r²SCAN's optical permittivity. G₀W₀ gives only the slope of the host's gap, on r²SCAN's orbitals and lattice and among 4×4×4 k-points, and warned that its gap or screening isn't converged. Each relaxed cell was searched for lower electronic states, with an open shell's net spin held. A strained one starts from the unstrained structure and magnetic order, so another form may come lower under strain. Dipoles come from the stress less the perfect supercell's, averaged over the defect's own symmetry. Charged formation energies have Kumagai and Oba's correction, with r²SCAN's static permittivity and its slope in the strain. Their dipoles take the band edge's own slope, in place of the program's estimated offset.", "known_error": "Against measurements, and as a share of their mean size, HSE06 missed the volumes of 12 dopants in Si, Ge, GaAs and diamond by 20% on average, the pressure shifts of 16 levels in Si, Ge, GaAs and InP by 19%, and the traceless dipoles of 6 defects in Si and diamond by 26%, with every clear sign right. Most of those levels' shifts are largely the band's own. No other host was checked, and so no oxide or nitride.", "definitions": "Strain and stress are positive in tension. The conventional cell's a lies along x and its b in the plane of x and y, and tensors are listed as xx, yy, zz, yz, xz and xy. The elastic dipole is minus the formation energy's slope in the strain, with the atoms' chemical potentials fixed. The relaxation volume is that energy's slope in the pressure, where 1 Å³ is 6.24 meV/GPa. It's the crystal's change of volume at a fixed number of sites. An atom's listed neighbours are only its nearest, and may leave out bonds that are over about a tenth longer. A charged defect's values depend on where its electrons go, and have the Fermi level tied to the valence band's top unless they name the conduction band. Where a strain splits either edge, dipoles and slopes take its mean, while the series takes the highest valence state and the lowest conduction one. Under biaxial strain the crystal is a film on the named plane with a free face, and under uniaxial stress a bar along the named direction with free sides, both by linear elasticity. The values hold only for the printed form and its copies under the host's symmetry. Any form on an unlike site or along an unlike bond wasn't strained, though it can lie close in energy and have slopes of the other sign.", "notes": ["By the search it can also take the charge +1, at which it wasn't strained.", "All the methods share a supercell and k-point that needn't have the host's symmetry. Where an unpaired electron has nearly equal orbitals to choose from, that can pick one or turn the dipole.", "r²SCAN has no value for the charge 0, since its spin was shared out differently.", "r²SCAN has no value for the charge -1, since its spin was shared out differently."], "host_crystal": {"space_group": "P4_2/mnm", "a_b_c_Å": {"HSE06": [4.755, 4.755, 3.188], "DD-r²SCAN": [4.721, 4.721, 3.172], "r²SCAN": [4.76, 4.76, 3.201], "HSEsol": [4.718, 4.718, 3.172]}, "volume_per_atom_Å3": {"HSE06": 12.01, "DD-r²SCAN": 11.78, "r²SCAN": 12.08, "HSEsol": 11.77}, "bulk_modulus_GPa": {"HSE06": 206, "DD-r²SCAN": 227, "r²SCAN": 203, "HSEsol": 220}, "elastic_constants_in_HSE06_GPa": {"C11": 259, "C12": 173, "C13": 155, "C33": 454, "C44": 101, "C66": 206}, "band_gap_eV": {"HSE06": 2.94, "DD-r²SCAN": 4.32, "r²SCAN": 1.78, "HSEsol": 3.08}, "gap_under_pressure_meV_per_GPa": {"HSE06": 55.0, "DD-r²SCAN": 53.7, "r²SCAN": 53.5, "HSEsol": 53.4, "G₀W₀": 69.0}, "dipole_to_add_per_unit_charge_for_the_conduction_band_in_HSE06_eV": [10.5, 10.5, 15.2, 0.0, 0.0, 0.0]}, "states": [{"charge": 0, "net_spin_μB": 2, "structure_in_HSE06": {"point_group_within_0.04_Å": "mm2", "in_words": "One Mg has 6 O at 2.00 to 2.20 Å, and lies 0.22 Å from a site of Sn, which in the perfect crystal has 6 neighbours at a mean 2.06 Å. The largest moments, in μB, are 0.85 on O and 0.85 on O.", "nearest_atoms_Å": ["Mg 0.00 0.00 0.00", "O 0.80 -0.80 -1.65", "O 0.80 -0.80 1.65", "O -1.62 -1.27 0.00", "O 1.26 1.63 0.00", "O -1.08 1.08 1.58", "O -1.08 1.08 -1.58"]}, "Bader_charges_and_volumes_in_HSE06": "Mg +1.76 e and 4.7 Å³; the perfect host's O -1.32 e and 13.1 Å³; the perfect host's Sn +2.64 e and 9.8 Å³", "elastic_dipole_eV": {"HSE06": [3.7, 3.7, 0.8, 0.0, 0.0, -6.6], "DD-r²SCAN": [3.9, 3.9, 0.6, 0.0, 0.0, -7.5], "HSEsol": [3.2, 3.2, 0.3, 0.0, 0.0, -6.3]}, "relaxation_volume_Å3": {"HSE06": 2.5, "DD-r²SCAN": 2.4, "HSEsol": 2.0}, "slopes_of_the_formation_energy": {"meV_per_%_of_biaxial_strain": {"(0 0 1)": {"HSE06": -68, "DD-r²SCAN": -75, "HSEsol": -63}}, "meV_per_%_of_strain_under_uniaxial_stress": {"[1 0 0]": {"HSE06": -14, "DD-r²SCAN": -15, "HSEsol": -13}}}}, {"charge": -1, "net_spin_μB": 1, "structure_in_HSE06": {"point_group_within_0.04_Å": "m", "in_words": "One Mg has 6 O at 2.01 to 2.19 Å, and lies on a site of Sn, which in the perfect crystal has 6 neighbours at a mean 2.06 Å. The largest moments, in μB, are 0.85 on O.", "nearest_atoms_Å": ["Mg 0.00 0.00 0.00", "O 0.88 -0.88 -1.58", "O -1.55 -1.38 0.09", "O 1.37 1.55 0.09", "O 0.86 -0.86 1.69", "O -0.99 1.00 -1.55", "O -1.01 1.01 1.66"]}, "Bader_charges_and_volumes_in_HSE06": "Mg +1.76 e and 4.7 Å³", "elastic_dipole_eV": {"HSE06": [3.0, 3.0, 0.5, -0.6, 0.6, -1.8], "DD-r²SCAN": [3.2, 3.2, 0.2, -0.6, 0.6, -2.4], "HSEsol": [2.7, 2.7, 0.0, -0.6, 0.6, -1.8]}, "relaxation_volume_Å3": {"HSE06": 2.0, "DD-r²SCAN": 1.9, "HSEsol": 1.6}, "relaxation_volume_with_the_Fermi_level_at_the_conduction_band_Å3": {"HSE06": -6.8, "DD-r²SCAN": -6.7, "HSEsol": -6.9}, "slopes_of_the_formation_energy": {"meV_per_%_of_biaxial_strain": {"(0 0 1)": {"HSE06": -57, "DD-r²SCAN": -62, "HSEsol": -54}}, "meV_per_%_of_strain_under_uniaxial_stress": {"[1 0 0]": {"HSE06": -12, "DD-r²SCAN": -12, "HSEsol": -11}}}}, {"charge": -2, "net_spin_μB": 0, "structure_in_HSE06": {"point_group_within_0.1_Å": "mmm", "in_words": "One Mg has 6 O at 2.08 to 2.09 Å, and lies on a site of Sn, which in the perfect crystal has 6 neighbours at a mean 2.06 Å.", "nearest_atoms_Å": ["Mg 0.00 0.00 0.00", "O -1.48 -1.47 0.00", "O 1.48 1.47 0.00", "O -0.93 0.94 1.62", "O 0.93 -0.94 -1.62", "O 0.93 -0.94 1.62", "O -0.93 0.94 -1.62"]}, "Bader_charges_and_volumes_in_HSE06": "Mg +1.76 e and 4.7 Å³", "elastic_dipole_eV": {"HSE06": [2.8, 2.8, 1.0, 0.0, 0.0, 2.5], "DD-r²SCAN": [2.9, 2.9, 0.6, 0.0, 0.0, 2.2], "r²SCAN": [2.5, 2.5, 0.4, 0.0, 0.0, 2.4], "HSEsol": [2.7, 2.7, 0.5, 0.0, 0.0, 2.3]}, "relaxation_volume_Å3": {"HSE06": 2.0, "DD-r²SCAN": 1.8, "r²SCAN": 1.7, "HSEsol": 1.7}, "relaxation_volume_with_the_Fermi_level_at_the_conduction_band_Å3": {"HSE06": -15.7, "DD-r²SCAN": -15.5, "r²SCAN": -15.5, "HSEsol": -15.4}, "slopes_of_the_formation_energy": {"meV_per_%_of_biaxial_strain": {"(0 0 1)": {"HSE06": -50, "DD-r²SCAN": -54, "r²SCAN": -47, "HSEsol": -50}}, "meV_per_%_of_strain_under_uniaxial_stress": {"[1 0 0]": {"HSE06": -10, "DD-r²SCAN": -11, "r²SCAN": -9, "HSEsol": -10}}}}], "levels": [{"transition": "(0/-1)", "above_the_valence_band_eV": {"HSE06": 0.94, "DD-r²SCAN": 1.61, "HSEsol": 0.86}, "growth_of_its_distance_from_the_valence_band_meV_per_GPa": {"HSE06": -3, "DD-r²SCAN": -3, "HSEsol": -2}, "growth_of_its_distance_from_the_conduction_band_meV_per_GPa": {"HSE06": 58, "DD-r²SCAN": 57, "HSEsol": 56}}, {"transition": "(-1/-2)", "above_the_valence_band_eV": {"HSE06": 1.2, "DD-r²SCAN": 1.87, "HSEsol": 1.13}, "growth_of_its_distance_from_the_valence_band_meV_per_GPa": {"HSE06": 0, "DD-r²SCAN": -1, "HSEsol": 0}, "growth_of_its_distance_from_the_conduction_band_meV_per_GPa": {"HSE06": 55, "DD-r²SCAN": 54, "HSEsol": 53}}], "agreement_of_the_methods": "Each of the defect's volumes and slopes has 3 to 4 methods. Of the 13 that aren't close to zero, they agree on every sign, and their range is a median 13% of the largest size.", "series_in_HSE06": {"hydrostatic_pressure": {"volume_change_%": [-1.5, 0.0, 1.5], "pressure_GPa": [3.22, 0.0, -2.96], "band_gap_eV": [3.117, 2.944, 2.778], "charge_0": {"change_in_formation_energy_meV": [42, 0, -52], "mean_distance_from_Mg_to_its_6_nearest_O_Å": [2.07, 2.087, 2.105]}, "charge_-1": {"change_in_formation_energy_meV": [35, 0, -45], "mean_distance_from_Mg_to_its_6_nearest_O_Å": [2.069, 2.087, 2.103]}, "charge_-2": {"change_in_formation_energy_meV": [36, 0, -46], "mean_distance_from_Mg_to_its_6_nearest_O_Å": [2.073, 2.09, 2.107]}, "(0/-1)_above_the_valence_band_eV": [0.937, 0.944, 0.952], "(-1/-2)_above_the_valence_band_eV": [1.205, 1.204, 1.203]}, "biaxial_strain_on_(0 0 1)": {"strain_%": [-2.0, -1.0, 0.0, 1.0, 2.0], "stress_GPa": [-6.99, -3.38, 0.0, 3.14, 6.02], "volume_change_per_unit_strain": 1.32, "band_gap_eV": [3.184, 3.058, 2.944, 2.844, 2.76], "rise_of_the_valence_top_beyond_its_mean_slope_meV": [-8, -2, 0, -2, -9], "charge_0": {"change_in_formation_energy_meV": [117, 63, 0, -72, -151], "mean_distance_from_Mg_to_its_6_nearest_O_Å": [2.064, 2.076, 2.087, 2.099, 2.11]}, "charge_-1": {"change_in_formation_energy_meV": [100, 54, 0, -62, -130], "mean_distance_from_Mg_to_its_6_nearest_O_Å": [2.063, 2.075, 2.087, 2.098, 2.109]}, "charge_-2": {"change_in_formation_energy_meV": [95, 52, 0, -57, -118], "mean_distance_from_Mg_to_its_6_nearest_O_Å": [2.067, 2.078, 2.09, 2.101, 2.112]}, "(0/-1)_above_the_valence_band_eV": [0.927, 0.935, 0.944, 0.955, 0.966], "(-1/-2)_above_the_valence_band_eV": [1.2, 1.202, 1.204, 1.209, 1.215]}, "uniaxial_stress_along_[1 0 0]": {"strain_%": [-1.0, 0.0, 1.0], "stress_GPa": [-1.34, 0.0, 1.36], "volume_change_per_unit_strain": 0.27, "band_gap_eV": [2.968, 2.944, 2.923], "charge_0": {"change_in_formation_energy_meV": [11, 0, -15], "mean_distance_from_Mg_to_its_6_nearest_O_Å": [2.085, 2.087, 2.09]}, "charge_-1": {"change_in_formation_energy_meV": [12, 0, -11], "mean_distance_from_Mg_to_its_6_nearest_O_Å": [2.084, 2.087, 2.089]}, "charge_-2": {"change_in_formation_energy_meV": [16, 0, -8], "mean_distance_from_Mg_to_its_6_nearest_O_Å": [2.087, 2.09, 2.092]}, "(0/-1)_above_the_valence_band_eV": [0.946, 0.944, 0.949], "(-1/-2)_above_the_valence_band_eV": [1.207, 1.204, 1.207]}}, "run_times": ["HSE06 relaxation and search for lower states of the perfect supercell, in the DFT code (120 atoms): 27 s on one H200.", "HSE06 relaxation and search for lower states, in the DFT code, 3 runs (120 atoms): 22 to 31 s each on one H200.", "HSE06 relaxations and searches for lower states under strain of the perfect supercell, in the DFT code, 2 runs (120 atoms): 42 to 43 s each on one H200.", "HSE06 relaxations and searches for lower states under strain of the perfect supercell, in the DFT code (120 atoms): 67 s on one H100.", "HSE06 relaxations and searches for lower states under strain, in the DFT code, 3 runs (120 atoms): 147 to 155 s each on one H200.", "DD-r²SCAN relaxation and search for lower states of the perfect supercell, in the DFT code (120 atoms): 31 s on one H200.", "DD-r²SCAN relaxation and search for lower states, in the DFT code, 3 runs (120 atoms): 29 to 37 s each on one H200.", "r²SCAN relaxation and search for lower states of the perfect supercell, in the DFT code (120 atoms): 69 s on 8 vCPUs (AMD EPYC).", "r²SCAN relaxation and search for lower states, in the DFT code, 3 runs (120 atoms): 126 to 590 s each on 8 vCPUs (AMD EPYC, Intel Xeon).", "HSEsol relaxation and search for lower states of the perfect supercell, in the DFT code (120 atoms): 30 s on one H200.", "HSEsol relaxation and search for lower states, in the DFT code, 3 runs (120 atoms): 34 to 39 s each on one H200."]}